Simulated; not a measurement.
{"property": "nucleation of a metal on a surface: a small cluster, flat against heaped", "metal": "Mg", "atoms": 6, "substrate": "α-cristobalite SiO₂(101) with 4.9 F per nm²", "series": ["Mg clusters on α-cristobalite SiO₂(101) with 4.9 F per nm², by the number of atoms", "Clusters of 6 atoms on α-cristobalite SiO₂(101) with 4.9 F per nm², by the metal", "Clusters of 6 Mg atoms, by the substrate"], "slab": "The slab was cut from the bulk crystal, with two sheets of tetrahedra. Its lowest layers are held at the bulk's places, and their cut bonds are capped with H. Its top was annealed with the learned potential PET-MAD-S 1.6, and r²SCAN+rVV10 then chose among several forms. Its cell has 104 atoms.", "method": "Plane-wave PAW DFT, with a dipole correction, a 2×2 k-mesh and 0.03 eV of Gaussian smearing, from which the energies are extrapolated to none. r²SCAN+rVV10 (cutoff 570 eV) chose the structures. PBEsol (510 eV) and rev-vdW-DF2 (510 eV) relaxed those again wherever they give a value, with no wider search. All are on r²SCAN+rVV10's lattice. HSE06+D3(BJ) (510 eV) gives single points on r²SCAN+rVV10's structures. In the DFT code each final energy had a search for lower electronic states with collinear spins, which doesn't try every magnetic order. There is no spin–orbit, zero-point or thermal term, and no vibrations were calculated. The free atom is in each method's lowest state, which needn't be the real atom's.", "search": "The learned potentials PET-MAD-S v1.6.0 and PET-OMat-S v1.0.0 (with D3) and a third one relaxed 490 random, grown and altered starts, and any that split or came within 4.3 Å of its periodic image was dropped. r²SCAN+rVV10 at 450 eV on a 1×1 k-mesh shifted off Γ began to relax 19 of their low structures, and went on with 8, of which 4 had the full settings. A potential also chose some of the relaxations' steps, but every structure here ends on DFT's own forces (at most 0.06 eV/Å, or 0.08 in the other relaxed methods).", "definitions": "A cluster is heaped if an atom sits on top of others, or stands over 1.2 Å above one and clearly further from the slab, so an upright one counts. Any other is called flat, and can be tilted, puckered or even three-dimensional. Either may be a saddle. One under which a bond of the slab has parted counts apart, as reacted. Reactions, alloying and defects weren't searched for. But for their difference, the energies are of the lower of flat and heaped, and a positive binding is a gain.", "known_errors": "This method missed our own marks against measurements. In r²SCAN+rVV10, dimers' binding on metals had a median error of 47% (0.09 eV; always guessing the measured median gives 34%), too strong in 6 of 14, with the right sign in 10 of 11 changes over 0.1 eV. Lone atoms' binding, nearly all on metals, had a median error of 26% (0.53 eV; always guessing the measured median gives 15%), too strong in 21 of 26, with the right sign in 48 of 62 changes over 0.1 eV. Whether the flat cluster of six is the lower gave the observed wetting in 50 of 59 pairs, and wrongly said 'wets' in 9 and 'does not wet' in 0, while guessing that metals alone are wetted gets 50. No nitride, silica or passivated face was among these. A search of twice the effort from another seed, on 25 random pairs of this sort, ended over 0.1 eV lower for 8 of 129 structures and as much higher for 1 (by at most 1.2 eV, or 11% of that one's binding against free atoms). It found 6 forms that the first hadn't, and missed 3. With a denser mesh (and a metal one layer thicker) or a wider sheet, the binding per atom of 12 clusters of four against free atoms moved by at most 0.09 eV (2%). Heaped less flat moved by at most 0.11 eV (10% of its mean size), but for one case whose new search missed the lowest heap, by 2.0 eV.", "note": "Its flat form's atoms differ in height by 1.3 Å, so that form isn't a level layer.", "energies_eV": {"heaped less flat, for the whole cluster (positive if flat is lower)": {"r²SCAN+rVV10": -0.66, "PBEsol": -0.73, "rev-vdW-DF2": -0.45, "HSE06+D3(BJ)": -0.55}, "binding per atom, against lone adatoms": {"r²SCAN+rVV10": 0.42, "PBEsol": 0.47, "rev-vdW-DF2": 0.22, "HSE06+D3(BJ)": 0.25}, "binding of the last atom, against a lone adatom": {"r²SCAN+rVV10": 0.54, "PBEsol": 0.61, "rev-vdW-DF2": 0.3}, "energy per atom over the bulk metal": {"r²SCAN+rVV10": 1.27, "PBEsol": 1.19, "rev-vdW-DF2": 1.01}, "binding per atom, against free atoms": {"r²SCAN+rVV10": 0.54, "PBEsol": 0.52, "rev-vdW-DF2": 0.36, "HSE06+D3(BJ)": 0.52}, "binding against two clusters, of 4 and 2 atoms": {"r²SCAN+rVV10": 0.84, "PBEsol": 0.95, "rev-vdW-DF2": 0.49, "HSE06+D3(BJ)": 0.54}, "binding against two clusters, of 3 and 3 atoms": {"r²SCAN+rVV10": 1.43, "PBEsol": 1.53, "rev-vdW-DF2": 0.89}}, "agreement_on_the_sign": {"heaped less flat, for the whole cluster (positive if flat is lower)": "all 4 methods agree", "binding per atom, against lone adatoms": "all 4 methods agree"}, "structures_in_r²SCAN+rVV10": {"surface_cell_ang": [[12.86, 0.0], [-2.05, 12.69]], "flat": {"shape": "planar", "raised_atoms": 0, "distances_between_neighbours_ang": [3.09, 3.09, 3.11, 3.11, 3.11, 3.11, 3.37, 3.37, 3.44], "each_atom's_nearest_in_the_slab_ang": ["F 3.70", "F 3.25", "F 3.61", "O 3.58", "F 3.36", "F 3.42"], "heights_over_the_clean_slab's_highest_atom_but_H_ang": [3.07, 3.19, 3.0, 1.85, 2.15, 2.2], "largest_move_of_a_slab_atom_but_H_ang": 0.08, "bader_charge_e": 0.22, "atoms'_Hirshfeld_moments_muB": [0.0, 0.0, 0.0, 0.0, 0.0, 0.0], "moment_of_the_cell_muB": 0.0, "highest_filled_and_lowest_empty_level_on_the_mesh_from_the_vacuum_eV": [-3.96, -2.89], "binding_within_the_cluster_lifted_off_and_frozen_eV": 2.09, "binding_of_that_frozen_cluster_to_the_slab_eV": 0.51, "distance_to_its_periodic_image_ang": 7.4, "atoms_from_its_middle_ang": ["Mg -0.77 1.77 0.49", "Mg 2.18 2.69 0.61", "Mg 1.91 -0.38 0.42", "Mg -1.10 -1.35 -0.72", "Mg -3.50 0.60 -0.42", "Mg 1.28 -3.32 -0.38"], "nearest_slab_atoms_ang": ["F 1.74 2.36 -2.59", "F -1.83 1.85 -3.05", "F 1.89 -1.30 -3.07", "O -2.15 -2.42 -3.98"]}, "heaped": {"shape": "three-dimensional", "raised_atoms": 2, "distances_between_neighbours_ang": [2.9, 3.08, 3.09, 3.11, 3.13, 3.17, 3.18, 3.19, 3.19, 3.27, 3.27, 3.45], "each_atom's_nearest_in_the_slab_ang": ["F 3.12", "F 3.86", "F 3.67", "F 5.67", "F 3.69", "F 5.69"], "heights_over_the_clean_slab's_highest_atom_but_H_ang": [2.7, 2.29, 1.84, 4.67, 1.82, 4.66], "largest_move_of_a_slab_atom_but_H_ang": 0.07, "bader_charge_e": 0.23, "atoms'_Hirshfeld_moments_muB": [0.0, 0.0, 0.0, 0.0, 0.0, 0.0], "moment_of_the_cell_muB": 0.0, "highest_filled_and_lowest_empty_level_on_the_mesh_from_the_vacuum_eV": [-3.79, -2.77], "binding_within_the_cluster_lifted_off_and_frozen_eV": 2.8, "binding_of_that_frozen_cluster_to_the_slab_eV": 0.46, "distance_to_its_periodic_image_ang": 9.3, "atoms_from_its_middle_ang": ["Mg -0.96 -1.15 -0.29", "Mg 0.88 1.05 -0.71", "Mg 2.00 -1.99 -1.16", "Mg 1.52 -0.86 1.68", "Mg -2.31 1.60 -1.18", "Mg -1.13 1.34 1.66"], "nearest_slab_atoms_ang": ["F -2.07 -2.24 -3.00"]}}, "states_in_HSE06+D3(BJ)": {"flat": {"moment_of_the_cell_muB": 0.0, "highest_filled_and_lowest_empty_level_on_the_mesh_from_the_vacuum_eV": [-4.09, -2.67]}, "heaped": {"moment_of_the_cell_muB": 0.0, "highest_filled_and_lowest_empty_level_on_the_mesh_from_the_vacuum_eV": [-3.93, -2.56]}, "clean slab": {"band_edges_from_the_vacuum_on_a_2x2_mesh_through_Gamma_eV": [-10.29, -2.06]}, "D3's_part_of_heaped_less_flat_which_can_jump_with_coordination_eV": 0.06}, "lone_adatom": {"binding_against_the_free_atom_eV": {"r²SCAN+rVV10": 0.13, "PBEsol": 0.05, "rev-vdW-DF2": 0.13, "HSE06+D3(BJ)": 0.26}, "in_r²SCAN+rVV10": {"each_atom's_nearest_in_the_slab_ang": ["F 3.79"], "heights_over_the_clean_slab's_highest_atom_but_H_ang": [1.8], "largest_move_of_a_slab_atom_but_H_ang": 0.03, "bader_charge_e": 0.08, "atoms'_Hirshfeld_moments_muB": [0.0], "moment_of_the_cell_muB": 0.0, "highest_filled_and_lowest_empty_level_on_the_mesh_from_the_vacuum_eV": [-4.94, -2.24]}}, "free_atom's_unpaired_electrons": {"r²SCAN+rVV10": 0.0, "PBEsol": 0.0, "rev-vdW-DF2": 0.0, "HSE06+D3(BJ)": 0.0}, "bulk_metal_cohesive_energy_eV": {"r²SCAN+rVV10": 1.82, "PBEsol": 1.72, "rev-vdW-DF2": 1.37}, "clean_slab_in_r²SCAN+rVV10": {"band_edges_from_the_vacuum_on_a_2x2_mesh_through_Gamma_eV": [-9.39, -2.32]}, "other_runs": "Those of the lone adatom, the clean slab and the other references are in this pair's record of two atoms, and each smaller cluster's in its own.", "run_times": ["relaxations with a learned potential, and not DFT, 5 runs (110 atoms): 2 to 34 s each on one shared H100.", "search for a cluster's structures on the learned potential PET-MAD-S v1.6.0 (110 atoms): 602 s on 8 vCPUs (AMD EPYC).", "search for a cluster's structures on the learned potential PET-OMat-S v1.0.0 (110 atoms): 602 s on 8 vCPUs (AMD EPYC).", "r²SCAN+rVV10 points of a first look at a cluster, in the DFT code, 8 runs (110 atoms): 104 to 249 s each on 8 vCPUs (AMD EPYC).", "r²SCAN+rVV10 points of a first look at a cluster (first steps chosen on PET-MAD-S v1.6.0, corrected to them), in the DFT code, 5 runs (110 atoms): 168 to 587 s each on 8 vCPUs (AMD EPYC, Intel Xeon).", "r²SCAN+rVV10 points of a first look at a cluster (first steps chosen on PET-OMat-S v1.0.0, corrected to them), in the DFT code, 6 runs (110 atoms): 225 to 652 s each on 8 vCPUs (AMD EPYC, Intel Xeon).", "r²SCAN+rVV10 points that relax a cluster, in the DFT code, 8 runs (110 atoms): 72 to 845 s each on 8 vCPUs (AMD EPYC, Intel Xeon).", "r²SCAN+rVV10 points that relax a cluster, with the search for lower states, in the DFT code, 4 runs (110 atoms): 294 to 337 s each on 16 vCPUs (AMD EPYC).", "PBEsol points that relax a cluster, with the search for lower states, in the DFT code, 2 runs (110 atoms): 87 to 109 s each on 16 vCPUs (AMD EPYC).", "rev-vdW-DF2 points that relax a cluster, with the search for lower states, in the DFT code, 2 runs (110 atoms): 186 to 325 s each on 16 vCPUs (AMD EPYC).", "HSE06+D3(BJ) single point of a cluster on its slab, with the search for lower states, in the DFT code, 2 runs (110 atoms): 662 to 1,334 s each on 32 vCPUs (AMD EPYC, AMD EPYC 9755).", "r²SCAN+rVV10 single points of a cluster lifted off its slab, with the search for lower states, in the DFT code, 2 runs (6 atoms): 317 to 752 s each on 8 vCPUs (AMD EPYC 9755, Intel Xeon)."]}